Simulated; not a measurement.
{"material": "R-3m KErS₂(10-14) on Cmcm SnSe(111)", "family": "junctions of semiconductors and insulators", "design": {"substrate": "SnSe Cmcm", "film": "KErS2", "fit": 1}, "method": "One abrupt interface between two stoichiometric slabs in vacuum, at 0 K, with the film strained to the substrate. Indices are on the axes of each space group's standard setting. Each crystal was relaxed beforehand in r²SCAN+rVV10 in VASP. The learned potential PET-MAD ranked its faces and endings, and with D3 chose the arrangement, and but for magnetic metals and some other magnets set the film's thinning and inner displacements and each slab's far face, which DFT holds as they are. r²SCAN+rVV10 in our DFT code (PAW, 480 eV, dipole correction) relaxed up to 6 Å on each side of the interface, and the same atoms of each slab alone, for up to three pairs of endings. The values are those of the pair with the highest work of separation less the cost of its two cuts, which is the potential's less what the bare slabs gain in DFT. Band edges are those of the unstrained bulk crystals in HSE06, plus any spin–orbit shift from r²SCAN in VASP, lined up by the atoms' potentials in each slab's middle, and followed to the interface along any field there.", "check_against_measurements": {"summary": "The valence offsets were compared with published measurements on 103 pairs, whatever face was measured, and the conduction offsets on 40, many of them derived from measured gaps. They were 0.91 and 0.93 eV off (root mean square). Half of the valence offsets were within 0.38 eV, but 19 missed by over 1 eV, and the worst by 3.9 eV. Sorted afterwards, those with a face that is said to be made neutral by a partly filled plane, or with a warning of a field, did no better than predicting no change, and those with a gap of over 6 eV were about 1.2 eV off. The work and the dipole are unchecked. About a fifth of the library was added after this comparison: most of its magnets, ordered alloys and semimetals, every crystal of over 24 atoms, and those with Pr, Nd or a noble gas.", "properties": {"valence offset": {"bar": "missed, with a mean error in a change of 0.92 eV, against a bar of 0.35 and 1.76 for predicting no change", "least_change_taken_as_resolved": "0.95 eV"}, "conduction offset": {"bar": "missed, with a mean error in a change of 0.70 eV, against a bar of 0.35 and 1.42 for predicting no change", "least_change_taken_as_resolved": "0.95 eV"}}}, "known_limit": "Where our DFT code holds a lanthanide's 4f shell in the core, it uses pslibrary's PAW files with an added f projector. That projector was set by agreement with VASP, so a repeat in VASP isn't wholly independent. Our DFT code often warns that a k-mesh, which is shifted off Γ, lacks the crystal's symmetry. For 107 bulk crystals with that warning, the HSE06 gaps were within 0.1 eV of VASP's. Its effect on the slabs is untested.", "warnings": ["The 4f electrons of Er are held in the core, as for a trivalent atom, by pslibrary's PAW files with an added f projector that was set by agreement with VASP.", "Nothing tests how far the two crystals would react in time, or whether this interface could be grown. Other faces, endings or oxygen contents can give very different values."], "substrate": {"formula": "SnSe", "space_group": "Cmcm", "lattice_lengths_A": [4.255, 11.738, 4.228], "face": "(111)", "cells_in_the_ending": 1, "outer_planes_before_relaxing": "SnSe, SnSe at 0.7 Å, SnSe at 2.9 Å", "on_the_relaxed_bare_face": "each element's outermost atom lies at a depth of 0.0 Å for Se and 0.1 Å for Sn", "hse06_gap_eV": 0.49, "r2scan_rvv10_gap_without_spin_orbit_coupling_eV": 0.32, "spin_orbit_coupling_included": true, "bare_ionisation_energy_eV": 4.62, "bare_electron_affinity_eV": 4.13}, "film": {"formula": "KErS2", "space_group": "R-3m", "lattice_lengths_A": [3.98, 3.98, 21.797], "face": "(10-14)", "cells_in_the_ending": 1, "outer_planes_before_relaxing": "KErS, S at 0.4 Å, KErS at 3.0 Å", "on_the_relaxed_bare_face": "each element's outermost atom lies at a depth of 0.0 Å for K, 0.0 Å for S and 0.4 Å for Er", "note": "The lattice lengths are the unstrained crystal's, and the bare levels the strained film's.", "hse06_gap_eV": 3.2, "r2scan_rvv10_gap_without_spin_orbit_coupling_eV": 2.67, "spin_orbit_coupling_included": true, "bare_ionisation_energy_eV": 5.46, "bare_electron_affinity_eV": 2.26}, "fit": "3 cells of KErS₂(10-14) on 3 of SnSe(111), with [12-3-1] along [3-1-2], in 109.0 Å² and 180 atoms; the film is strained by +4.6% and +1.6% in the plane and −0.9% along its normal", "values": {"valence_offset_eV": -1.43, "conduction_offset_eV": 1.28, "work_of_separation_J_per_m2": 0.5, "shortest_distance_across_A": 2.66, "interface_dipole_eV": -0.59, "alignment": "straddling (type I), with the lower conduction edge in SnSe and the higher valence edge in SnSe"}, "standard_errors": {}, "definitions": {"valence_offset_eV": "The film's valence edge less the substrate's.", "conduction_offset_eV": "The film's conduction edge less the substrate's.", "work_of_separation_J_per_m2": "The energy to part the interface into two relaxed slabs, with the film still strained.", "shortest_distance_across_A": "The shortest distance between an atom of the substrate and one of the film.", "interface_dipole_eV": "How far joining raises the film's levels against the substrate's, from where a common vacuum level puts them."}, "search": ["the learned potential PET-MAD, with D3's dispersion, relaxed 32 placings, and has a work of separation of 0.51 J/m² for this one", "SnSe ends, before relaxing and in one cell of its face, in SnSe, SnSe at 0.7 Å, SnSe at 2.9 Å", "KErS₂ ends, before relaxing and in one cell of its face, in KErS, S at 0.4 Å, KErS at 3.0 Å", "the potential has no spin, and was given Y in place of Er"], "other_endings": [], "bonding": "shortest distance across 2.66 Å (S–Sn, the film's atom first); contacts within 1.17 times their covalent radii and 0.7 Å of both atoms' shortest: S–Sn 1.8 per nm² at 2.66–2.71 Å, Er–Se 1.8 per nm² at 2.89–3.04 Å, K–Sn 1.8 per nm² at 3.40–3.78 Å, Er–Sn 0.9 per nm² at 3.41 Å, K–Se 3.7 per nm² at 3.50–3.77 Å", "structure": {"cell_A": [[-7.508, 6.057, 0.0], [-10.489, -6.057, 0.0], [0.0, 0.0, 56.0]], "symbols": "Sn Se Se Sn Sn Se Se Sn Sn Se Se Sn Sn Se Se Sn Sn Se Se Sn Sn Se Se Sn Sn Se Se Sn Sn Se Se Sn Sn Se Se Sn Sn Se Se Sn Sn Se Se Sn Sn Se Se Sn Sn Se Se Sn Sn Se Se Sn Sn Se Se Sn Sn Se Se Sn Sn Se Se Sn Sn Se Se Sn Sn Se Se Sn Sn Se Se Sn Sn Se Se Sn Sn Se Se Sn Sn Se Se Sn Sn Se Se Sn S K Er S S K Er S S K Er S S K Er S S K Er S S K Er S S K Er S S K Er S S K Er S S K Er S S K Er S S K Er S S K Er S S K Er S S K Er S S K Er S S K Er S S K Er S S K Er S S K Er S S K Er S", "substrate_atoms": 96, "positions_from_the_learned_potential_A": [[-6.79, 0.57, 7.3], [-9.96, 0.82, 7.25], [-6.89, 3.26, 7.82], [-10.07, 3.4, 7.93], [-3.82, 0.02, 9.95], [-6.98, 0.23, 10.06], [-9.99, 2.63, 10.64], [-6.87, 2.95, 10.6], [-8.35, 5.31, 12.99], [-3.84, -0.51, 13.05], [-6.84, 1.88, 13.66], [-9.84, 2.11, 13.72], [-3.82, -1.49, 15.89], [-8.33, 4.81, 15.95], [-9.82, 1.13, 16.56], [-6.82, 1.37, 16.62], [-8.31, 3.83, 18.8], [-3.8, -1.99, 18.86], [-6.8, 0.39, 19.47], [-9.8, 0.63, 19.53], [-11.29, 3.08, 21.7], [-8.29, 3.32, 21.77], [-3.78, -0.35, 22.37], [-0.78, -0.11, 22.44], [-8.29, 2.41, 24.51], [-11.09, 2.57, 24.77], [-8.14, 4.95, 25.51], [-3.92, -0.85, 25.4], [-11.06, 1.67, 27.44], [-8.38, 1.93, 28.15], [-3.78, -1.72, 28.1], [-8.57, 4.62, 28.25], [-0.79, 0.57, 7.3], [-3.96, 0.82, 7.25], [-11.37, -2.79, 7.82], [-14.56, -2.65, 7.93], [-15.81, 0.02, 9.95], [-0.98, 0.23, 10.06], [-3.99, 2.63, 10.64], [-11.36, -3.11, 10.6], [-12.84, -0.75, 12.99], [-15.84, -0.51, 13.05], [-11.33, -4.18, 13.66], [-3.84, 2.11, 13.72], [-15.82, -1.49, 15.89], [-12.82, -1.25, 15.95], [-3.82, 1.13, 16.56], [-11.31, -4.69, 16.62], [-12.8, -2.23, 18.8], [-5.31, 4.06, 18.86], [-0.8, 0.39, 19.47], [-3.8, 0.63, 19.53], [-5.29, 3.08, 21.7], [-12.78, -2.74, 21.77], [-15.78, -0.35, 22.37], [-12.78, -0.11, 22.44], [-12.72, -3.88, 24.78], [-5.12, 2.64, 24.75], [-12.61, -1.13, 25.29], [-15.81, -0.76, 25.46], [-5.08, 1.86, 27.38], [-2.32, 1.85, 27.58], [-15.61, -1.62, 28.09], [-12.72, -1.52, 27.96], [-12.79, 0.57, 7.3], [-15.96, 0.82, 7.25], [-5.38, -2.79, 7.82], [-8.56, -2.65, 7.93], [-9.81, 0.02, 9.95], [-12.98, 0.23, 10.06], [-8.48, -3.43, 10.64], [-12.87, 2.95, 10.6], [-6.84, -0.75, 12.99], [-9.84, -0.51, 13.05], [-12.84, 1.88, 13.66], [-8.33, -3.94, 13.72], [-9.82, -1.49, 15.89], [-6.82, -1.25, 15.95], [-15.82, 1.13, 16.56], [-12.82, 1.37, 16.62], [-6.8, -2.23, 18.8], [-9.8, -1.99, 18.86], [-12.8, 0.39, 19.47], [-15.8, 0.63, 19.53], [-9.78, -2.97, 21.7], [-6.78, -2.74, 21.77], [-9.78, -0.35, 22.37], [-6.78, -0.11, 22.44], [-6.88, -3.74, 24.82], [-9.65, -3.48, 24.7], [-6.66, -1.03, 25.18], [-9.78, -0.89, 25.23], [-9.14, -4.54, 28.26], [-14.13, 2.17, 27.69], [-9.73, -1.86, 28.31], [-7.09, -1.05, 28.3], [-4.95, -1.23, 48.75], [-7.93, -2.68, 48.74], [-12.28, -1.64, 48.39], [-9.93, -0.07, 48.43], [-12.14, -1.67, 45.77], [-5.6, -1.09, 45.69], [-9.79, -0.1, 45.7], [-8.49, -2.56, 45.53], [-9.8, -0.13, 42.94], [-12.72, -1.53, 42.76], [-8.47, -2.54, 42.76], [-6.14, -0.91, 42.58], [-8.47, -2.58, 40.05], [-10.4, 0.06, 39.87], [-6.15, -0.95, 39.87], [-13.32, -1.35, 39.7], [-6.15, -1.0, 37.17], [-9.07, -2.4, 36.99], [-13.32, -1.39, 36.99], [-11.0, 0.24, 36.81], [-13.31, -1.36, 34.23], [-6.69, -0.81, 34.04], [-10.99, 0.23, 34.05], [-9.67, -2.24, 33.92], [-10.92, 0.25, 31.33], [-13.97, -1.25, 31.12], [-9.7, -2.19, 31.21], [-7.3, -0.74, 31.0], [-3.95, 2.8, 48.75], [-6.94, 1.36, 48.74], [-11.29, 2.4, 48.39], [-8.93, 3.96, 48.43], [-11.14, 2.36, 45.77], [-4.61, 2.94, 45.69], [-8.79, 3.93, 45.7], [-7.5, 1.48, 45.53], [-8.8, 3.91, 42.94], [-11.72, 2.51, 42.76], [-7.47, 1.5, 42.76], [-5.15, 3.12, 42.58], [-7.48, 1.46, 40.05], [-9.4, 4.09, 39.87], [-5.15, 3.09, 39.87], [-12.33, 2.69, 39.7], [-5.16, 3.04, 37.17], [-8.08, 1.64, 36.99], [-12.33, 2.65, 36.99], [-10.01, 4.28, 36.81], [-12.31, 2.67, 34.22], [-5.72, 3.2, 34.12], [-10.0, 4.23, 34.08], [-8.67, 1.76, 33.94], [-9.89, 4.21, 31.37], [-12.79, 2.75, 30.9], [-8.54, 1.79, 31.21], [-6.36, 3.35, 31.17], [-13.45, 0.79, 48.75], [-16.44, -0.66, 48.74], [-2.78, 0.38, 48.39], [-10.92, -4.11, 48.43], [-2.64, 0.34, 45.77], [-14.1, 0.93, 45.69], [-10.78, -4.14, 45.7], [-17.0, -0.54, 45.53], [-10.79, -4.17, 42.94], [-3.22, 0.49, 42.76], [-16.97, -0.52, 42.76], [-14.65, 1.1, 42.58], [-16.97, -0.56, 40.05], [-11.39, -3.98, 39.87], [-14.65, 1.07, 39.87], [-3.83, 0.67, 39.7], [-14.65, 1.02, 37.17], [-7.09, 5.68, 36.99], [-3.83, 0.63, 36.99], [-12.0, -3.8, 36.81], [-3.79, 0.63, 34.22], [-15.21, 1.25, 34.01], [-12.0, -3.82, 34.05], [-7.66, 5.84, 33.97], [-11.91, -3.86, 31.33], [-4.25, 0.75, 30.84], [-7.62, 5.73, 31.33], [-8.44, -4.68, 30.85]], "relaxed_positions_A": [[-6.79, 0.57, 7.3], [-9.96, 0.82, 7.25], [-6.89, 3.26, 7.82], [-10.07, 3.4, 7.93], [-3.82, 0.02, 9.95], [-6.98, 0.23, 10.06], [-9.99, 2.63, 10.64], [-6.87, 2.95, 10.6], [-8.35, 5.31, 12.99], [-3.84, -0.51, 13.05], [-6.84, 1.88, 13.66], [-9.84, 2.11, 13.72], [-3.82, -1.49, 15.89], [-8.33, 4.81, 15.95], [-9.82, 1.13, 16.56], [-6.82, 1.37, 16.62], [-8.31, 3.83, 18.8], [-3.8, -1.99, 18.86], [-6.8, 0.39, 19.47], [-9.8, 0.63, 19.53], [-11.29, 3.08, 21.7], [-8.29, 3.32, 21.77], [-3.78, -0.35, 22.37], [-0.78, -0.11, 22.44], [-8.28, 2.42, 24.53], [-11.17, 2.58, 24.72], [-8.21, 4.96, 25.5], [-3.92, -0.85, 25.42], [-11.07, 1.65, 27.41], [-8.4, 1.89, 28.18], [-3.78, -1.78, 28.09], [-8.56, 4.58, 28.28], [-0.79, 0.57, 7.3], [-3.96, 0.82, 7.25], [-11.37, -2.79, 7.82], [-14.56, -2.65, 7.93], [-15.81, 0.02, 9.95], [-0.98, 0.23, 10.06], [-3.99, 2.63, 10.64], [-11.36, -3.11, 10.6], [-12.84, -0.75, 12.99], [-15.84, -0.51, 13.05], [-11.33, -4.18, 13.66], [-3.84, 2.11, 13.72], [-15.82, -1.49, 15.89], [-12.82, -1.25, 15.95], [-3.82, 1.13, 16.56], [-11.31, -4.69, 16.62], [-12.8, -2.23, 18.8], [-5.31, 4.06, 18.86], [-0.8, 0.39, 19.47], [-3.8, 0.63, 19.53], [-5.29, 3.08, 21.7], [-12.78, -2.74, 21.77], [-15.78, -0.35, 22.37], [-12.78, -0.11, 22.44], [-12.69, -3.84, 24.76], [-5.2, 2.66, 24.7], [-12.68, -1.12, 25.28], [-15.83, -0.76, 25.45], [-5.11, 1.83, 27.34], [-2.33, 1.84, 27.55], [-15.64, -1.66, 28.07], [-12.75, -1.55, 27.97], [-12.79, 0.57, 7.3], [-15.96, 0.82, 7.25], [-5.38, -2.79, 7.82], [-8.56, -2.65, 7.93], [-9.81, 0.02, 9.95], [-12.98, 0.23, 10.06], [-8.48, -3.43, 10.64], [-12.87, 2.95, 10.6], [-6.84, -0.75, 12.99], [-9.84, -0.51, 13.05], [-12.84, 1.88, 13.66], [-8.33, -3.94, 13.72], [-9.82, -1.49, 15.89], [-6.82, -1.25, 15.95], [-15.82, 1.13, 16.56], [-12.82, 1.37, 16.62], [-6.8, -2.23, 18.8], [-9.8, -1.99, 18.86], [-12.8, 0.39, 19.47], [-15.8, 0.63, 19.53], [-9.78, -2.97, 21.7], [-6.78, -2.74, 21.77], [-9.78, -0.35, 22.37], [-6.78, -0.11, 22.44], [-6.88, -3.73, 24.87], [-9.72, -3.47, 24.67], [-6.73, -1.02, 25.18], [-9.79, -0.88, 25.25], [-9.17, -4.6, 28.28], [-14.15, 2.16, 27.71], [-9.77, -1.91, 28.33], [-7.14, -1.05, 28.32], [-4.91, -1.24, 48.68], [-7.89, -2.69, 48.67], [-12.24, -1.65, 48.32], [-9.89, -0.08, 48.36], [-12.1, -1.68, 45.7], [-5.56, -1.1, 45.62], [-9.74, -0.11, 45.63], [-8.45, -2.57, 45.46], [-9.75, -0.14, 42.87], [-12.67, -1.54, 42.69], [-8.43, -2.55, 42.69], [-6.1, -0.92, 42.51], [-8.43, -2.59, 39.98], [-10.36, 0.05, 39.81], [-6.11, -0.96, 39.8], [-13.28, -1.36, 39.63], [-6.11, -1.01, 37.1], [-9.03, -2.41, 36.92], [-13.28, -1.4, 36.92], [-10.96, 0.23, 36.74], [-13.27, -1.37, 34.2], [-6.68, -0.81, 34.02], [-10.97, 0.22, 34.02], [-9.69, -2.24, 33.88], [-10.91, 0.25, 31.32], [-13.98, -1.26, 31.13], [-9.72, -2.19, 31.21], [-7.35, -0.75, 31.0], [-3.91, 2.79, 48.68], [-6.9, 1.35, 48.67], [-11.24, 2.39, 48.32], [-8.89, 3.95, 48.36], [-11.1, 2.35, 45.7], [-4.56, 2.93, 45.62], [-8.75, 3.92, 45.63], [-7.46, 1.47, 45.46], [-8.76, 3.9, 42.87], [-11.68, 2.5, 42.69], [-7.43, 1.49, 42.69], [-5.11, 3.11, 42.51], [-7.44, 1.45, 39.98], [-9.36, 4.08, 39.81], [-5.11, 3.08, 39.8], [-12.29, 2.68, 39.63], [-5.12, 3.03, 37.1], [-8.04, 1.63, 36.92], [-12.29, 2.64, 36.92], [-9.97, 4.27, 36.74], [-12.27, 2.66, 34.19], [-5.72, 3.18, 34.08], [-10.0, 4.22, 34.05], [-8.69, 1.77, 33.9], [-9.89, 4.21, 31.36], [-12.79, 2.75, 30.89], [-8.56, 1.8, 31.22], [-6.42, 3.37, 31.15], [-13.41, 0.78, 48.68], [-16.4, -0.67, 48.67], [-2.74, 0.37, 48.32], [-10.88, -4.12, 48.36], [-2.6, 0.34, 45.7], [-14.06, 0.92, 45.62], [-10.74, -4.15, 45.63], [-16.95, -0.55, 45.46], [-10.75, -4.18, 42.87], [-3.18, 0.48, 42.69], [-16.93, -0.53, 42.69], [-14.6, 1.1, 42.51], [-16.93, -0.57, 39.98], [-11.35, -3.99, 39.81], [-14.61, 1.06, 39.8], [-3.78, 0.66, 39.63], [-14.61, 1.01, 37.1], [-7.04, 5.67, 36.92], [-3.79, 0.62, 36.92], [-11.95, -3.81, 36.74], [-3.76, 0.62, 34.19], [-15.2, 1.25, 33.99], [-12.0, -3.81, 34.02], [-7.68, 5.84, 33.95], [-11.91, -3.86, 31.33], [-4.26, 0.74, 30.86], [-7.65, 5.74, 31.36], [-8.49, -4.69, 30.85]], "largest_force_eV_per_A": 0.04}, "notes_on_the_results": {"warnings": ["In the slab of KErS₂, the elements' potentials have shifted from the bulk's by amounts that differ by 0.37 eV, and their mean places its edges."]}, "run_times": ["structure search with the learned potential PET-MAD and D3 (180 atoms): 264 s on 16 vCPUs (AMD EPYC).", "r²SCAN+rVV10 potentials and edges of a bulk crystal in our DFT code, 2 runs (4 atoms): 4 to 6 s each on 16 vCPUs (AMD EPYC).", "HSE06 band edges of a bulk crystal in our DFT code (4 atoms): 9 s on 16 vCPUs (AMD EPYC).", "HSE06 band edges of a bulk crystal in our DFT code (4 atoms): 20 s on 16 vCPUs (AMD EPYC).", "r²SCAN+rVV10 relaxation of a slab in our DFT code, 3 runs (84 to 180 atoms): 152 to 1,168 s each on 16 vCPUs (Intel Xeon).", "r²SCAN+rVV10 single point of a slab in our DFT code, 3 runs (84 to 180 atoms): 106 to 652 s each on 16 vCPUs (Intel Xeon)."]}